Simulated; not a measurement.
{"series": "Diffusion of Ag in place of Cu, with one Cu vacancy, along grain boundaries of CuAl2 (θ phase)", "what_changes": "the boundary", "about": "These values are gathered from the members' own records, and the series may have further members that aren't given here. A pair of members is compared in the methods that have both. The methods disagree on it if two put it in opposite orders, each by more than any stated margin, and it's otherwise too close to tell if one is within that margin. Signs are counted likewise. A percentage is null where the mean size is within the margin. Agreement between methods doesn't show that they're right.", "quantities": [{"quantity": "migration barrier in the easiest direction, in eV", "methods_and_checks": ["r²SCAN forms and saddles in the DFT code, from a learned potential's search, with the other methods as single points on those structures, scaled to their own lattices. They're at 0 K, with one defect in a small periodic cell. Each migration barrier counts from the lowest state in its own cell, so a boundary that binds the mover can have a higher one than the crystal and still carry more. A migration barrier leaves out the cost of forming the defect. Antisites weren't sought beside a guest, while one of the host's own defects stands for any small group that was found with that atom less or more. Too few measurements could be compared to pass or fail our migration barriers in conducting compounds. The mean error of r²SCAN was 1.56 eV for 3 loosely measured activation energies of guests in films of TiN (205% of their size, with all of ours too high). Such measurements disagree widely, and a film may have open gaps between its grains."], "members": [{"member": "(112)[1-10] symmetric tilt boundary", "note": "At the boundary its lowest form is Ag on Al, Al on Cu, Al on Cu, Cu on Al and an empty site of Cu, which in r²SCAN is 0.01 eV under the lowest listed one with no antisite. For Ag in place of Cu, with one Cu vacancy, at the boundary: its lowest form has an atom on another element's site, and might come apart. Such forms weren't sought systematically, so other cells may have one that was missed. For Ag in place of Cu, with one Cu vacancy, at the boundary: its route along [11-1] passes a form with an atom on another element's site, and such routes weren't sought systematically. At the boundary a lone Cu vacancy's lowest route passes through antisites in r²SCAN. Those weren't sought systematically beside the guest, so the guest's barrier may be too high, and its values don't compare with that vacancy's.", "r²SCAN": 2.15, "PBEsol": 2.18, "RPBE": 1.81}, {"member": "Σ5 (310)[001] symmetric tilt boundary", "note": "For Ag in place of Cu, with one Cu vacancy, at the boundary: its route along [001] passes a form with an atom on another element's site, and such routes weren't sought systematically. At the boundary a lone Cu vacancy's lowest route passes through antisites in r²SCAN. Those weren't sought systematically beside the guest, so the guest's barrier may be too high, and its values don't compare with that vacancy's.", "r²SCAN": 1.35, "PBEsol": 1.35, "RPBE": 1.15}, {"member": "(211) twin boundary", "note": "For Ag in place of Cu, with one Cu vacancy, at the boundary: its route along [01-1] passes a form with an atom on another element's site, and such routes weren't sought systematically. At the boundary a lone Cu vacancy's lowest route passes through antisites in r²SCAN. Those weren't sought systematically beside the guest, so the guest's barrier may be too high, and its values don't compare with that vacancy's.", "r²SCAN": 0.98, "PBEsol": 1.0, "RPBE": 0.86}], "agreement": {"margin": 0.05, "all methods": {"on_each_member's_sign": {"agree": 3, "disagree": 0}, "on_each_pair's_order": {"agree": 3, "disagree": 0}}, "PBEsol against r²SCAN": {"on_each_member's_sign": {"agree": 3, "disagree": 0}, "on_each_pair's_order": {"agree": 3, "disagree": 0}, "mean_difference": 0.0167, "mean_absolute_difference_as_percent_of_the_mean_size": 1.1, "mean_absolute_difference_in_changes_between_members_as_percent_of_their_mean_size": 2.6}, "RPBE against r²SCAN": {"on_each_member's_sign": {"agree": 3, "disagree": 0}, "on_each_pair's_order": {"agree": 3, "disagree": 0}, "mean_difference": -0.22, "mean_absolute_difference_as_percent_of_the_mean_size": 14.7, "mean_absolute_difference_in_changes_between_members_as_percent_of_their_mean_size": 18.8}}}, {"quantity": "segregation energy of the lowest state, in eV (negative where it's bound)", "methods_and_checks": ["r²SCAN forms and saddles in the DFT code, from a learned potential's search, with the other methods as single points on those structures, scaled to their own lattices. They're at 0 K, with one defect in a small periodic cell. Each migration barrier counts from the lowest state in its own cell, so a boundary that binds the mover can have a higher one than the crystal and still carry more. A migration barrier leaves out the cost of forming the defect. Antisites weren't sought beside a guest, while one of the host's own defects stands for any small group that was found with that atom less or more. Too few measurements could be compared to pass or fail our migration barriers in conducting compounds. The mean error of r²SCAN was 1.56 eV for 3 loosely measured activation energies of guests in films of TiN (205% of their size, with all of ours too high). Such measurements disagree widely, and a film may have open gaps between its grains. "], "members": [{"member": "(112)[1-10] symmetric tilt boundary", "note": "At the boundary its lowest form is Ag on Al, Al on Cu, Al on Cu, Cu on Al and an empty site of Cu, which in r²SCAN is 0.01 eV under the lowest listed one with no antisite. For Ag in place of Cu, with one Cu vacancy, at the boundary: its lowest form has an atom on another element's site, and might come apart. Such forms weren't sought systematically, so other cells may have one that was missed. For Ag in place of Cu, with one Cu vacancy, at the boundary: its route along [11-1] passes a form with an atom on another element's site, and such routes weren't sought systematically. For Ag in place of Cu, with one Cu vacancy, in the perfect crystal: its route in any direction passes a form with an atom on another element's site, and such routes weren't sought systematically. At the boundary a lone Cu vacancy's lowest route passes through antisites in r²SCAN. Those weren't sought systematically beside the guest, so the guest's barrier may be too high, and its values don't compare with that vacancy's.", "r²SCAN": -1.05, "PBEsol": -1.06, "RPBE": -0.92}, {"member": "Σ5 (310)[001] symmetric tilt boundary", "note": "For Ag in place of Cu, with one Cu vacancy, at the boundary: its route along [001] passes a form with an atom on another element's site, and such routes weren't sought systematically. For Ag in place of Cu, with one Cu vacancy, in the perfect crystal: its route in any direction passes a form with an atom on another element's site, and such routes weren't sought systematically. At the boundary a lone Cu vacancy's lowest route passes through antisites in r²SCAN. Those weren't sought systematically beside the guest, so the guest's barrier may be too high, and its values don't compare with that vacancy's.", "r²SCAN": -0.49, "PBEsol": -0.46, "RPBE": -0.46}, {"member": "(211) twin boundary", "note": "For Ag in place of Cu, with one Cu vacancy, at the boundary: its route along [01-1] passes a form with an atom on another element's site, and such routes weren't sought systematically. For Ag in place of Cu, with one Cu vacancy, in the perfect crystal: its route in any direction passes a form with an atom on another element's site, and such routes weren't sought systematically. At the boundary a lone Cu vacancy's lowest route passes through antisites in r²SCAN. Those weren't sought systematically beside the guest, so the guest's barrier may be too high, and its values don't compare with that vacancy's.", "r²SCAN": -0.58, "PBEsol": -0.49, "RPBE": -0.5}], "agreement": {"margin": 0.05, "all methods": {"on_each_member's_sign": {"agree": 3, "disagree": 0}, "on_each_pair's_order": {"agree": 2, "disagree": 0, "too_close_to_tell": 1}}, "PBEsol against r²SCAN": {"on_each_member's_sign": {"agree": 3, "disagree": 0}, "on_each_pair's_order": {"agree": 2, "disagree": 0, "too_close_to_tell": 1}, "mean_difference": 0.0367, "mean_absolute_difference_as_percent_of_the_mean_size": 6.1, "mean_absolute_difference_in_changes_between_members_as_percent_of_their_mean_size": 17.9}, "RPBE against r²SCAN": {"on_each_member's_sign": {"agree": 3, "disagree": 0}, "on_each_pair's_order": {"agree": 2, "disagree": 0, "too_close_to_tell": 1}, "mean_difference": 0.08, "mean_absolute_difference_as_percent_of_the_mean_size": 11.3, "mean_absolute_difference_in_changes_between_members_as_percent_of_their_mean_size": 17.9}}}, {"quantity": "migration barrier in the easiest direction less the perfect crystal's, in eV", "methods_and_checks": ["r²SCAN forms and saddles in the DFT code, from a learned potential's search, with the other methods as single points on those structures, scaled to their own lattices. They're at 0 K, with one defect in a small periodic cell. Each migration barrier counts from the lowest state in its own cell, so a boundary that binds the mover can have a higher one than the crystal and still carry more. A migration barrier leaves out the cost of forming the defect. Antisites weren't sought beside a guest, while one of the host's own defects stands for any small group that was found with that atom less or more. Too few measurements could be compared to pass or fail our migration barriers in conducting compounds. The mean error of r²SCAN was 1.56 eV for 3 loosely measured activation energies of guests in films of TiN (205% of their size, with all of ours too high). Such measurements disagree widely, and a film may have open gaps between its grains."], "members": [{"member": "(112)[1-10] symmetric tilt boundary", "note": "At the boundary its lowest form is Ag on Al, Al on Cu, Al on Cu, Cu on Al and an empty site of Cu, which in r²SCAN is 0.01 eV under the lowest listed one with no antisite. For Ag in place of Cu, with one Cu vacancy, at the boundary: its lowest form has an atom on another element's site, and might come apart. Such forms weren't sought systematically, so other cells may have one that was missed. For Ag in place of Cu, with one Cu vacancy, at the boundary: its route along [11-1] passes a form with an atom on another element's site, and such routes weren't sought systematically. For Ag in place of Cu, with one Cu vacancy, in the perfect crystal: its route in any direction passes a form with an atom on another element's site, and such routes weren't sought systematically. At the boundary a lone Cu vacancy's lowest route passes through antisites in r²SCAN. Those weren't sought systematically beside the guest, so the guest's barrier may be too high, and its values don't compare with that vacancy's.", "r²SCAN": 0.79, "PBEsol": 0.77, "RPBE": 0.69}, {"member": "Σ5 (310)[001] symmetric tilt boundary", "note": "For Ag in place of Cu, with one Cu vacancy, at the boundary: its route along [001] passes a form with an atom on another element's site, and such routes weren't sought systematically. For Ag in place of Cu, with one Cu vacancy, in the perfect crystal: its route in any direction passes a form with an atom on another element's site, and such routes weren't sought systematically. At the boundary a lone Cu vacancy's lowest route passes through antisites in r²SCAN. Those weren't sought systematically beside the guest, so the guest's barrier may be too high, and its values don't compare with that vacancy's.", "r²SCAN": -0.02, "PBEsol": -0.06, "RPBE": 0.02}, {"member": "(211) twin boundary", "note": "For Ag in place of Cu, with one Cu vacancy, at the boundary: its route along [01-1] passes a form with an atom on another element's site, and such routes weren't sought systematically. For Ag in place of Cu, with one Cu vacancy, in the perfect crystal: its route in any direction passes a form with an atom on another element's site, and such routes weren't sought systematically. At the boundary a lone Cu vacancy's lowest route passes through antisites in r²SCAN. Those weren't sought systematically beside the guest, so the guest's barrier may be too high, and its values don't compare with that vacancy's.", "r²SCAN": -0.39, "PBEsol": -0.4, "RPBE": -0.26}], "agreement": {"margin": 0.05, "all methods": {"on_each_member's_sign": {"agree": 2, "disagree": 0, "too_close_to_tell": 1}, "on_each_pair's_order": {"agree": 3, "disagree": 0}}, "PBEsol against r²SCAN": {"on_each_member's_sign": {"agree": 2, "disagree": 0, "too_close_to_tell": 1}, "on_each_pair's_order": {"agree": 3, "disagree": 0}, "mean_difference": -0.0233, "mean_absolute_difference_as_percent_of_the_mean_size": 5.8, "mean_absolute_difference_in_changes_between_members_as_percent_of_their_mean_size": 2.5}, "RPBE against r²SCAN": {"on_each_member's_sign": {"agree": 2, "disagree": 0, "too_close_to_tell": 1}, "on_each_pair's_order": {"agree": 3, "disagree": 0}, "mean_difference": 0.0233, "mean_absolute_difference_as_percent_of_the_mean_size": 22.5, "mean_absolute_difference_in_changes_between_members_as_percent_of_their_mean_size": 19.5}}}, {"quantity": "activation energy of that mover's dilute flux in the easiest direction less the perfect crystal's, in eV (with the segregation energy counted)", "methods_and_checks": ["r²SCAN forms and saddles in the DFT code, from a learned potential's search, with the other methods as single points on those structures, scaled to their own lattices. They're at 0 K, with one defect in a small periodic cell. Each migration barrier counts from the lowest state in its own cell, so a boundary that binds the mover can have a higher one than the crystal and still carry more. A migration barrier leaves out the cost of forming the defect. Antisites weren't sought beside a guest, while one of the host's own defects stands for any small group that was found with that atom less or more. Too few measurements could be compared to pass or fail our migration barriers in conducting compounds. The mean error of r²SCAN was 1.56 eV for 3 loosely measured activation energies of guests in films of TiN (205% of their size, with all of ours too high). Such measurements disagree widely, and a film may have open gaps between its grains. "], "members": [{"member": "(112)[1-10] symmetric tilt boundary", "note": "At the boundary its lowest form is Ag on Al, Al on Cu, Al on Cu, Cu on Al and an empty site of Cu, which in r²SCAN is 0.01 eV under the lowest listed one with no antisite. For Ag in place of Cu, with one Cu vacancy, at the boundary: its lowest form has an atom on another element's site, and might come apart. Such forms weren't sought systematically, so other cells may have one that was missed. For Ag in place of Cu, with one Cu vacancy, at the boundary: its route along [11-1] passes a form with an atom on another element's site, and such routes weren't sought systematically. For Ag in place of Cu, with one Cu vacancy, in the perfect crystal: its route in any direction passes a form with an atom on another element's site, and such routes weren't sought systematically. At the boundary a lone Cu vacancy's lowest route passes through antisites in r²SCAN. Those weren't sought systematically beside the guest, so the guest's barrier may be too high, and its values don't compare with that vacancy's.", "r²SCAN": -0.26, "PBEsol": -0.28, "RPBE": -0.23}, {"member": "Σ5 (310)[001] symmetric tilt boundary", "note": "For Ag in place of Cu, with one Cu vacancy, at the boundary: its route along [001] passes a form with an atom on another element's site, and such routes weren't sought systematically. For Ag in place of Cu, with one Cu vacancy, in the perfect crystal: its route in any direction passes a form with an atom on another element's site, and such routes weren't sought systematically. At the boundary a lone Cu vacancy's lowest route passes through antisites in r²SCAN. Those weren't sought systematically beside the guest, so the guest's barrier may be too high, and its values don't compare with that vacancy's.", "r²SCAN": -0.51, "PBEsol": -0.52, "RPBE": -0.44}, {"member": "(211) twin boundary", "note": "For Ag in place of Cu, with one Cu vacancy, at the boundary: its route along [01-1] passes a form with an atom on another element's site, and such routes weren't sought systematically. For Ag in place of Cu, with one Cu vacancy, in the perfect crystal: its route in any direction passes a form with an atom on another element's site, and such routes weren't sought systematically. At the boundary a lone Cu vacancy's lowest route passes through antisites in r²SCAN. Those weren't sought systematically beside the guest, so the guest's barrier may be too high, and its values don't compare with that vacancy's.", "r²SCAN": -0.97, "PBEsol": -0.9, "RPBE": -0.76}], "agreement": {"margin": 0.05, "all methods": {"on_each_member's_sign": {"agree": 3, "disagree": 0}, "on_each_pair's_order": {"agree": 3, "disagree": 0}}, "PBEsol against r²SCAN": {"on_each_member's_sign": {"agree": 3, "disagree": 0}, "on_each_pair's_order": {"agree": 3, "disagree": 0}, "mean_difference": 0.0133, "mean_absolute_difference_as_percent_of_the_mean_size": 5.7, "mean_absolute_difference_in_changes_between_members_as_percent_of_their_mean_size": 12.7}, "RPBE against r²SCAN": {"on_each_member's_sign": {"agree": 3, "disagree": 0}, "on_each_pair's_order": {"agree": 3, "disagree": 0}, "mean_difference": 0.103, "mean_absolute_difference_as_percent_of_the_mean_size": 17.8, "mean_absolute_difference_in_changes_between_members_as_percent_of_their_mean_size": 25.4}}}]}